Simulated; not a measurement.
{"property": "segregation of a dopant, solute or vacancy to a planar fault", "host": "Pt", "host_structure": "fcc", "fault": "top of the slip by 1/6[1 1 -2] on (1 1 1)", "guest": "Zr on a site of Pt", "series": ["Guests on sites of Pt at the top of the slip by 1/6[1 1 -2] on (1 1 1) in fcc Pt"], "definition": "A segregation energy is that of the cell with the guest at a site, less that with it at the reference, 10.3 Å from the fault's middle. A negative one means that the fault binds the guest. The crystal has slipped by 0.88 of the vector, where its energy is highest, so a negative one lowers the barrier to slip.", "method": "r²SCAN, with plane waves and PAW, in a fixed periodic cell of 120 sites, in which the faults lie 23 Å apart and the guest 9.7 Å from its images. The learned potential PET-MAD, which knows no charge, relaxed 15 starts, with the guest or its neighbours pushed off each site. r²SCAN relaxed every atom, from each ideal site, keeping each start's symmetry, with each atomic plane's centre held sideways. The plane waves faded out smoothly about a cutoff of 570 eV, with Gaussian smearing of 0.2 eV, and energies are taken to zero width. It was relaxed on 4×4×1 k-points, and its energy is on 7×7×2. The DFT code's search for lower electronic states ran on each final structure, on the coarser mesh, and included magnetic ones. PBEsol and RPBE repeated the main sites as single points on r²SCAN's structures, at 330 and 330 eV. The structures were scaled by 0.994 for PBEsol and 1.013 for RPBE, which brings the pure host to that functional's own volume. There is no spin–orbit coupling, and no vibration or temperature. Neighbours are listed out to 3.40 Å, or to 1.22 times the nearest one's distance if that is more.", "known_errors": "These segregation energies haven't been checked against measurements. Wider or longer cells, or denser k-meshes, moved the energies of ten substitutional solutes in nonmagnetic elemental metals by 0.005 eV (5%) on average, and at most by 0.02. Larger cells weren't tried in compounds. A search with three times the starts and no symmetry changed one of 13 cases drawn at random, none of them an interstitial, by over 0.01 eV. That was Ni in TiN, by 0.06, which can leave its site in several directions. A metal's expansion is an estimate, corrected by the finer mesh's stress and a guessed stiffness, and can differ by 0.05 Å from its relaxed structure's.", "segregation_energy_on_the_site_nearest_the_fault's_middle_eV": {"r2SCAN": -0.136, "PBEsol": -0.139, "RPBE": -0.119}, "agreement": "The methods agree on the sign. They span 0.02, or 15% of their mean size.", "lowest_site_near_the_fault": {"height_ang": -3.47, "segregation_energy_eV": {"r2SCAN": -0.153, "PBEsol": -0.147, "RPBE": -0.133}}, "sites": [{"height_ang": -1.17, "segregation_energy_eV": {"r2SCAN": -0.136, "PBEsol": -0.139, "RPBE": -0.119}, "r2SCAN": {"without_the_guest": {"neighbours_ang": "8 Pt at 2.787, 3 Pt at 2.806, 1 Pt at 2.950", "bader_charge_e": -0.01}, "neighbours_ang": "2 Pt at 2.771, 3 Pt at 2.780, 1 Pt at 2.784, 2 Pt at 2.806, 1 Pt at 2.814, 2 Pt at 2.822, 1 Pt at 2.880", "move_off_the_site_ang": 0.07, "bader_charge_e": 1.95, "segregation_on_the_coarser_mesh_eV": -0.13}}, {"height_ang": -3.47, "segregation_energy_eV": {"r2SCAN": -0.153, "PBEsol": -0.147, "RPBE": -0.133}, "r2SCAN": {"without_the_guest": {"neighbours_ang": "3 Pt at 2.782, 6 Pt at 2.787, 3 Pt at 2.806", "bader_charge_e": 0.01}, "neighbours_ang": "3 Pt at 2.776, 5 Pt at 2.782, 1 Pt at 2.789, 3 Pt at 2.815", "move_off_the_site_ang": 0.07, "bader_charge_e": 1.95, "segregation_on_the_coarser_mesh_eV": -0.154}}, {"height_ang": -5.74, "segregation_energy_eV": {"r2SCAN": -0.048}, "r2SCAN": {"without_the_guest": {"neighbours_ang": "6 Pt at 2.784, 6 Pt at 2.787", "bader_charge_e": 0.0}, "neighbours_ang": "3 Pt at 2.773, 6 Pt at 2.779, 3 Pt at 2.785", "move_off_the_site_ang": 0.01, "bader_charge_e": 1.95, "segregation_on_the_coarser_mesh_eV": -0.055}}, {"height_ang": -8.01, "segregation_energy_eV": {"r2SCAN": -0.006}, "r2SCAN": {"without_the_guest": {"neighbours_ang": "12 Pt at 2.786", "bader_charge_e": 0.0}, "neighbours_ang": "12 Pt at 2.780", "move_off_the_site_ang": 0.01, "bader_charge_e": 1.94, "segregation_on_the_coarser_mesh_eV": -0.014}}, {"height_ang": -10.29, "role": "the reference", "stands_at_eV": 0.0, "r2SCAN": {"without_the_guest": {"neighbours_ang": "12 Pt at 2.787", "bader_charge_e": 0.0}, "neighbours_ang": "11 Pt at 2.781, 1 Pt at 2.784", "move_off_the_site_ang": 0.0, "bader_charge_e": 1.94}}], "change_in_the_fault's_energy_for_each_percent_of_those_sites_mJ_per_m2": {"about": "It's an estimate for dilute guests spread at random, with no segregation. One part sums the energies on the 6 atomic planes of Pt nearest the fault, and is uncertain by about 0.9, from the reference alone. The other is from the fault's own stress, as each per cent changes the lattice by +0.091%, taken as alike along all axes.", "r2SCAN": -12.1, "its_parts": {"from_the_sites": -16.1, "from_the_lattice": 4.0}}, "relaxation_volume_at_the_reference_from_the_cell's_pressure_r2SCAN_ang3": 4.2, "clean_fault_r2SCAN": {"energy_mJ_per_m2": 338, "expansion_along_the_normal_ang": 0.09, "volume_for_each_site_ang3": 15.37}, "perfect_crystal_r2SCAN": {"space_group": "Fm-3m (225)", "unstrained_cell_to_which_the_indices_refer": {"a_ang": 3.942, "b_ang": 3.942, "c_ang": 3.942, "alpha": 90.0, "beta": 90.0, "gamma": 90.0}, "bulk_modulus_at_fixed_shape_and_sites_GPa": 271}, "structures_r2SCAN": {"about": "The atoms are those nearest the guest, in Å from it, with z along the fault's normal.", "cell_ang": [[8.361, -4.827, 0.0], [0.0, 9.655, 0.0], [-0.167, 1.513, 22.847]], "at_a_height_of_-1.17_ang": ["Zr 0.000 0.000 0.000", "Pt 1.286 -0.910 2.280", "Pt -0.143 1.567 2.282", "Pt -1.376 -2.414 -0.070", "Pt -2.779 0.011 -0.068", "Pt -1.368 2.421 -0.050", "Pt 1.415 -2.396 -0.055", "Pt 1.417 2.419 -0.052", "Pt 2.808 0.015 -0.055", "Pt -1.367 -0.792 -2.328", "Pt 0.019 1.607 -2.319", "Pt 1.403 -0.790 -2.321", "Pt -1.547 -0.896 2.258", "Pt 2.635 1.520 2.282", "Pt -2.779 1.629 -2.362", "Pt 0.021 -3.226 -2.364", "Pt -2.933 1.512 2.276", "Pt -0.155 -3.299 2.274", "Pt 2.817 1.626 -2.361", "Pt -0.146 -0.087 4.567", "Pt 1.241 3.952 2.281", "Pt 4.043 -0.904 2.279", "Pt -4.157 -2.403 -0.079", "Pt -1.559 3.947 2.277", "Pt 2.641 -3.326 2.275", "Pt -4.159 2.431 -0.070", "Pt 0.027 -4.820 -0.070", "Pt -4.153 -0.786 -2.376", "Pt -2.757 -3.205 -2.377", "Pt -1.375 4.019 -2.371"], "at_the_reference": ["Zr 0.000 0.000 0.000", "Pt 1.390 2.406 0.004", "Pt 2.779 -0.003 0.002", "Pt -1.390 2.406 0.004", "Pt -0.001 1.604 -2.270", "Pt -2.780 -0.003 0.003", "Pt 1.390 0.800 2.273", "Pt 1.391 -0.806 -2.270", "Pt 1.389 -2.410 0.001", "Pt -1.391 0.800 2.273", "Pt -1.392 -0.806 -2.270", "Pt -1.391 -2.410 0.001", "Pt -0.001 -1.609 2.272", "Pt 2.798 1.615 -2.279", "Pt -2.799 1.615 -2.278", "Pt 0.000 3.232 2.283", "Pt 0.000 -3.236 -2.279", "Pt 2.799 -1.618 2.282", "Pt -2.800 -1.619 2.282", "Pt -1.397 4.012 -2.277", "Pt -1.395 0.803 -4.544", "Pt 0.000 1.608 4.545", "Pt 1.394 0.803 -4.544", "Pt 2.777 3.214 2.281", "Pt 4.173 -0.799 -2.278", "Pt 1.393 -0.807 4.544", "Pt -1.394 -0.808 4.544", "Pt 0.000 -1.612 -4.544", "Pt -4.173 0.796 2.281", "Pt -2.777 3.214 2.282"]}, "run_times": ["r²SCAN relaxation of the perfect crystal, in the DFT code (1 atoms): 16 s on 8 vCPUs (AMD EPYC).", "r²SCAN single points of the perfect crystal, in the DFT code (10 atoms): 279 s on 8 vCPUs (AMD EPYC).", "r²SCAN relaxations and single points along a slip, in the DFT code, 2 runs (10 atoms): 552 to 7,448 s each on 16 vCPUs (Intel Xeon, Intel Xeon 6975P-C).", "a search of a guest's sites and forms on the learned potential PET-MAD (120 atoms): 51 s on 16 vCPUs (AMD EPYC).", "r²SCAN runs of the wide cell without a guest, in the DFT code, 2 runs (120 atoms): 429 to 2,115 s each on 16 vCPUs (Intel Xeon, Intel Xeon 6975P-C).", "r²SCAN relaxation and single point of a guest at one site, in the DFT code, 5 runs (120 atoms): 97 to 100 s each on one H100.", "PBEsol search for the perfect crystal's volume, in the DFT code (1 atoms): 5 s on 8 vCPUs (AMD EPYC).", "PBEsol single points on r²SCAN's structures, in the DFT code, 3 runs (120 atoms): 1,138 to 1,245 s each on 16 vCPUs (AMD EPYC 9755, Intel Xeon).", "RPBE search for the perfect crystal's volume, in the DFT code (1 atoms): 5 s on 8 vCPUs (AMD EPYC).", "RPBE single points on r²SCAN's structures, in the DFT code, 3 runs (120 atoms): 1,211 to 1,686 s each on 16 vCPUs (AMD EPYC 9755, Intel Xeon)."]}